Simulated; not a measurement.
{"material": "A monolayer of AgBiP₂Se₆, of CuInP₂S₆'s type, in a vertical field", "series": ["A monolayer of AgBiP₂Se₆, of CuInP₂S₆'s type: the vertical field changes"], "method": "Plane-wave PAW DFT in VASP, for free-standing layers, in r²SCAN+rVV10, PBEsol and LDA at 500 eV and 6×6 k-points. Each method's structures were relaxed with no field or carriers, and their atoms are held, so only the electrons respond. A uniform field is applied across the layers, with a dipole correction. The stated field is the one in the vacuum, which is D/ε₀, and is positive upward. HSE06 gives single points on the r²SCAN+rVV10 structures, at 350 eV and 3×3 k-points. Levels are generalised Kohn–Sham ones, on the mesh and the lines of symmetry, or for HSE06 on its mesh and at the main method's edges and valleys. There is no spin or spin–orbit coupling. Each layer's type of structure is assumed, and it may never have been made in that form. The FFT grids are set by hand, so that compared runs share them, and VASP warns wherever one is under its accurate size.", "definitions": "The cell is hexagonal, with 10 atoms. The polar shift is the height of the mobile ion (Cu or Ag) over the middle of the chalcogens' two planes. The top of the reversal is the highest point of the path by which every cell reverses at once, with the lattice held and with no field or carriers. Its mirror image is then as high, and a path through a symmetric midway form crosses both. The opposite polarity is the polar form's mirror image, and so has these gaps and energies, and the opposite steps, at the opposite fields. The potential's step is the electrostatic potential in the vacuum above less that below, and so is positive where the dipole points up. Here the applied field's own drop is taken out, so the step has the layers' own dipole and the induced one. The screened thickness is the step's slope against the field, which for a uniform slab is its thickness times 1 − 1/ε. A gap is null where it wasn't calculated, or where the vacuum's own levels come near the conduction edge. Each list runs over the stated points.", "known_errors": ["The response to a field wasn't checked against measurements.", "With the atoms held, the lattice's own response is missing.", "Band edges and gaps weren't checked against measurements. These methods' gaps, HSE06's included, are usually under a free layer's quasiparticle gap."], "fields_V_per_nm": [-2, -1, -0.4, 0, 0.4, 1, 2], "polar form": {"potential's_step_mV": {"r²SCAN+rVV10": [-1036.3, -478.9, -144.6, 78.4, 301.2, 635.5, 1192.8], "PBEsol": [-926.8, -366.9, -30.9, 193.0, 416.9, 752.8, 1312.7], "LDA": [-918.6, -359.2, -23.5, 200.2, 423.9, 759.5, 1319.0], "HSE06": [-1027.1, null, null, 83.6, null, null, 1194.1]}, "screened_thickness_A": {"r²SCAN+rVV10": 5.57, "PBEsol": 5.6, "LDA": 5.59, "HSE06": 5.55}, "gap_eV": {"r²SCAN+rVV10": [1.837, 1.838, 1.838, 1.838, 1.838, 1.838, 1.838], "PBEsol": [1.39, 1.4, 1.406, 1.41, 1.413, 1.419, 1.428], "LDA": [1.352, 1.363, 1.369, 1.374, 1.378, 1.384, 1.394], "HSE06": [2.353, null, null, 2.355, null, null, 2.355]}}, "energies_meV_per_cell": {"the top of the reversal over the polar form": {"r²SCAN+rVV10": [-1.65, -0.26, 0.56, 1.11, 1.64, 2.44, 3.75], "PBEsol": [34.0, 38.22, 40.69, 42.31, 43.9, 46.25, 50.05], "LDA": [61.56, 65.9, 68.42, 70.06, 71.68, 74.05, 77.87]}, "the mirror image of the reversal's top over the polar form": {"r²SCAN+rVV10": [-2.9, -0.88, 0.31, 1.11, 1.89, 3.06, 4.99], "PBEsol": [34.0, 38.22, 40.69, 42.31, 43.9, 46.25, 50.05], "LDA": [61.56, 65.9, 68.42, 70.06, 71.68, 74.05, 77.87]}}, "r²SCAN+rVV10_structure_of_the_polar_form": {"cell_A": [[5.7687, -3.3306, 0.0], [5.7687, 3.3306, 0.0], [0.0, 0.0, 18.0]], "fractional_positions": {"Ag": "0.3333 0.3333 0.5133", "Bi": "0.6667 0.6667 0.4932", "P": "0.0000 0.0000 0.5616; 0.0000 0.0000 0.4353", "Se": "0.9900 0.3176 0.5996; 0.6709 0.2969 0.4005; 0.6924 0.9900 0.5996; 0.0322 0.6709 0.4005; 0.3176 0.6924 0.5996; 0.2969 0.0322 0.4005"}}, "run_times": ["r²SCAN+rVV10 relaxation in VASP, 3 runs (10 atoms): 1,183 to 1,569 s each on 32 vCPUs (AMD EPYC).", "r²SCAN+rVV10 relaxation in VASP, 4 runs (10 atoms): 226 to 1,870 s each on 16 vCPUs (AMD EPYC).", "r²SCAN+rVV10 relaxation in VASP (10 atoms): 371 s on 8 vCPUs (AMD EPYC).", "r²SCAN+rVV10 elastic band in VASP (10 atoms): 1,854 s on 32 vCPUs (AMD EPYC).", "r²SCAN+rVV10 single point and bands in a field in VASP, 12 runs (10 atoms): 136 to 306 s each on 32 vCPUs (AMD EPYC, Intel Xeon).", "r²SCAN+rVV10 single point and bands in VASP, 2 runs (10 atoms): 182 to 214 s each on 32 vCPUs (AMD EPYC).", "PBEsol relaxation in VASP, 4 runs (10 atoms): 210 to 1,086 s each on 8 vCPUs (AMD EPYC).", "PBEsol relaxation in VASP, 2 runs (10 atoms): 511 to 594 s each on 16 vCPUs (AMD EPYC).", "PBEsol elastic band in VASP (10 atoms): 552 s on 32 vCPUs (AMD EPYC).", "PBEsol single point and bands in a field in VASP, 12 runs (10 atoms): 104 to 223 s each on 16 vCPUs (AMD EPYC).", "PBEsol single point and bands in VASP, 2 runs (10 atoms): 129 to 160 s each on 16 vCPUs (Intel Xeon).", "LDA relaxation in VASP, 4 runs (10 atoms): 169 to 1,549 s each on 8 vCPUs (AMD EPYC, Intel Xeon).", "LDA relaxation in VASP, 2 runs (10 atoms): 539 to 684 s each on 16 vCPUs (AMD EPYC).", "LDA elastic band in VASP (10 atoms): 535 s on 32 vCPUs (AMD EPYC).", "LDA single point and bands in a field in VASP, 12 runs (10 atoms): 114 to 183 s each on 16 vCPUs (AMD EPYC, Intel Xeon).", "LDA single point and bands in VASP, 2 runs (10 atoms): 121 to 148 s each on 16 vCPUs (Intel Xeon).", "HSE06 single point in VASP, 3 runs (10 atoms): 274 to 464 s each on 32 vCPUs (AMD EPYC)."]}